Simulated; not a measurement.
{"series": "Local modes of C_As–v_As(+2) across hosts", "what_changes": "the host", "about": "These values are gathered from the members' own records, and the series may have further members that aren't given here. A pair of members is compared in the methods that have both. The methods disagree on it if two put it in opposite orders, each by more than any stated margin, and it's otherwise too close to tell if one is within that margin. Signs are counted likewise. A percentage is null where the mean size is within the margin. Agreement between methods doesn't show that they're right.", "quantities": [{"quantity": "the harmonic wavenumber of the highest local vibrational mode of the defect's light atoms and their neighbours, in cm⁻¹", "methods_and_checks": ["Plane-wave PAW DFT in VASP, by finite displacements, in cells of 64 to 224 sites. Each method relaxes the defect itself, on one fixed lattice. A mode counts as local only outside the host's phonon bands, so a defect with none may still vibrate faster than one whose mode lies in a gap between them. Another method's value is for the mode that is highest in r²SCAN, though it may not be that method's own highest. It's r²SCAN's value times their ratio, which may be from a smaller cell or fewer k-points. A small v is a vacancy. For modes of heavier atoms, r²SCAN passed a check against 45 measured lines in semiconductors, with none in an oxide. It found no mode for one. Its harmonic values of the rest were 2.0% off on average and 9% at worst, and its changes between defects in one host were 8% off, with the right sign in 269 of the 270 that were over 3%. HSE06 was about 2% off, and PBEsol and RPBE 3 to 4% too low."], "members": [{"member": "zinc-blende AlAs", "note": "In r²SCAN it lies 73% above the host's phonon bands. The light atom with the largest share is C (80%), which is nearest to Al at 1.95 Å and Al at 2.03 Å. Its form may be metastable in r²SCAN.", "r²SCAN": 700.0, "HSE06": 704.0, "PBEsol": 693.0, "RPBE": 697.0}, {"member": "zinc-blende GaAs", "note": "In r²SCAN it lies 121% above the host's phonon bands. The light atom with the largest share is C (93%), which is nearest to Ga at 1.98 Å and Ga at 2.05 Å.", "r²SCAN": 629.0, "HSE06": 642.0, "PBEsol": 621.0, "RPBE": 624.0}], "agreement": {"margin": 10.0, "all methods": {"on_each_member's_sign": {"agree": 2, "disagree": 0}, "on_each_pair's_order": {"agree": 1, "disagree": 0}}, "HSE06 against r²SCAN": {"on_each_member's_sign": {"agree": 2, "disagree": 0}, "on_each_pair's_order": {"agree": 1, "disagree": 0}, "mean_difference": 8.5, "mean_absolute_difference_as_percent_of_the_mean_size": 1.3, "mean_absolute_difference_in_changes_between_members_as_percent_of_their_mean_size": 12.7}, "PBEsol against r²SCAN": {"on_each_member's_sign": {"agree": 2, "disagree": 0}, "on_each_pair's_order": {"agree": 1, "disagree": 0}, "mean_difference": -7.5, "mean_absolute_difference_as_percent_of_the_mean_size": 1.1, "mean_absolute_difference_in_changes_between_members_as_percent_of_their_mean_size": 1.4}, "RPBE against r²SCAN": {"on_each_member's_sign": {"agree": 2, "disagree": 0}, "on_each_pair's_order": {"agree": 1, "disagree": 0}, "mean_difference": -4.0, "mean_absolute_difference_as_percent_of_the_mean_size": 0.6, "mean_absolute_difference_in_changes_between_members_as_percent_of_their_mean_size": 2.8}}}]}